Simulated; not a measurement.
{"formula": "Zr8CuAg3", "space_group": "P4/mmm", "property": "orbital make-up of the electronic states", "method": {"name": "r²SCAN, with Löwdin's projections of the states", "program": "our DFT code", "known_error": "In our tests on 61 crystals, our DFT code and VASP agreed within 0.05 eV on a centre and 1 point on a share nine times in ten, but another choice of orbitals often changes a share by 10 to 60% of itself, and typically moves a centre by 0.1 eV, or by 0.3 for an early metal's d and 0.7 for a metal's p."}, "notes": ["Our DFT code projects the states on free atoms' orbitals, made orthogonal by Löwdin's method, and our own script averages over energy, so counts and shares are approximate.", "A shell's centre is the mean energy of the middle 80% of its filled states, over all its element's atoms, and its marks are the means around their 10% and 90% points. Its count includes its share of the bonds, so a formally empty shell has one too.", "Energies are from the Fermi level, and states are counted down to −12 eV, or −17 for Zr 4d. A shell may have gaps between its marks, so its centre is a mean and needn't be a level. Weight in a distant band can pull a mark far out, and the centre too.", "Densities of states are of both spins, and are converged to about 5%, except beside narrow peaks and in dips. Those at the Fermi level are averaged over about 0.1 eV, so beside a steep edge they take in its tail.", "The rest of the states lies in shells that aren't named, such as most elements' outer s, or in no orbital, as between the atoms. Most metals' empty p shells aren't projected on, so their neighbours' counts and shares take in part of that weight."], "structure": {"cell": {"a": 3.246, "c": 23.675}, "sites": [["Zr", "2g", 0, 0, 0.1614], ["Zr", "2g", 0, 0, 0.3277], ["Zr", "2h", 0.5, 0.5, 0.0717], ["Zr", "2h", 0.5, 0.5, 0.4167], ["Cu", "1a", 0, 0, 0], ["Ag", "1b", 0, 0, 0.5], ["Ag", "2h", 0.5, 0.5, 0.2448]], "relaxed_in": "r²SCAN", "starting_structure": "a guess, made by putting other elements into another crystal's structure, and relaxing or resizing it with learned potentials"}, "values": {"filled_shells": {"Zr 4d": {"electrons_per_atom": 3.1, "centre_eV": -1.63, "lower_mark_eV": -4.1, "upper_mark_eV": -0.6}, "Cu 3d": {"electrons_per_atom": 9.7, "centre_eV": -3.46, "lower_mark_eV": -3.9, "upper_mark_eV": -2.5}, "Ag 4d": {"electrons_per_atom": 9.7, "centre_eV": -5.45, "lower_mark_eV": -5.9, "upper_mark_eV": -4.6}}, "states_at_the_fermi_level_per_eV_per_atom": 0.56, "mean_states_per_eV_per_atom_in_ranges_from_the_fermi_level": {"−1.5 to 0 eV": 0.94, "−0.3 to 0 eV": 0.43, "0 to 0.3 eV": 0.74, "0 to 1.5 eV": 1.09}, "shares_at_the_fermi_level_percent": {"Zr 4d": 68, "Cu 3d": 2, "Ag 4d": 1, "the rest": 28}, "states_at_the_fermi_level_per_eV_per_atom_of_its_element": {"Zr 4d": 0.58, "Cu 3d": 0.11, "Ag 4d": 0.033}}, "ground_state": {"method": "r²SCAN", "program": "our DFT code", "energy_above_hull_meV_per_atom": 0, "magnetic_order": "none"}, "notes_on_the_results": {"notes": ["Within 1.5 eV of the Fermi level the density of states, per eV and atom and averaged over about 0.1 eV, is highest (1.73) at the upper end of that range. Within 1.5 eV of the Fermi level it is lowest (0.37) at −0.30 eV."]}, "run_times": {"this_property": ["Our DFT code, r²SCAN single point with density of states (12 atoms, 363 k-points, 1,200-point k-mesh for the density of states): 26 s on 16 vCPUs (AMD EPYC)."]}}